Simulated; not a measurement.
{"formula": "Rb2ReO2F4", "space_group": "Cmc2_1", "property": "magnetic ground state among collinear orders", "method": {"name": "r²SCAN", "program": "dft", "known_error": "On insulators without a U in our tests, it told rightly whether a magnet has a net moment or is an antiferromagnet in 124 of 135, missed measured ordered moments by 0.4 μB on average, and gave an order to 9 of 22 that really have none. Its competing phases and elements may have used any of our builds. Put on one zero, their energies agreed within 0.13 meV per atom in nine of ten, but about one magnetic run in fifty ended in another state."}, "notes": ["The moments are spins alone, and a site's is that within a sphere whose radius is about 0.4 of its atom's shortest bond. That holds only a third to three quarters of a 4d or 5d ion's spin.", "A label such as F2 counts that element's sites, in the structure's order.", "The values with spin–orbit coupling rest on a further run, with no atom moved and the spins started along c. All the others leave it out.", "The magnetic orders were compared without spin–orbit coupling, which is strong on Re, and can change which is lowest."], "caution": "Some of these results are doubtful; see the notes after them.", "values": {"magnetic_order": "antiferromagnetic", "kind_of_order_is_decided_in_this_method": false, "net_moment_μB_per_formula_unit": 0.0, "site_moments_μB": {"Re": [0.35, -0.35], "O": [0.05, -0.05], "F2": [0.04, -0.04]}, "with_spin_orbit": {"sizes_of_spin_moments_μB": {"Re": 0.33}}, "without_it_on_the_same_k_points": {"sizes_of_spin_moments_μB": {"Re": 0.35}}, "list_of_orders": [{"order": "spins opposed in all of the Re–Re pairs at 4.83 Å, all at 5.98 Å and half at 6.02 Å", "energy_meV_per_magnetic_atom": -0.2}, {"order": "spins opposed in all of the Re–Re pairs at 4.83 Å, none at 5.98 Å and none at 6.02 Å", "energy_meV_per_magnetic_atom": -0.2}, {"order": "the ground state's order (spins opposed in all of the Re–Re pairs at 4.83 Å, none at 5.98 Å and all at 6.02 Å)", "energy_meV_per_magnetic_atom": -0.2}, {"order": "spins opposed in half of the Re–Re pairs at 4.83 Å, all at 5.98 Å and half at 6.02 Å", "energy_meV_per_magnetic_atom": -0.1}, {"order": "parallel spins", "energy_meV_per_magnetic_atom": 0}]}, "structure": {"cell": {"a": 5.979, "b": 14.288, "c": 7.069}, "sites": [["Rb", "4a", 0, 0.0504, -0.008], ["Rb", "4a", 0, 0.2721, 0.5], ["Re", "4a", 0, 0.3848, 0.9736], ["O", "8b", 0.2366, 0.3864, 0.8319], ["F", "4a", 0, 0.2473, 0.9753], ["F", "4a", 0, 0.4817, 0.5098], ["F", "8b", 0.2129, 0.3749, 0.1955]], "relaxed_in": "r²SCAN", "starting_structure": "a guess, made by putting other elements into another crystal's structure, and relaxing or resizing it with learned potentials"}, "ground_state": {"method": "r²SCAN", "program": "dft", "energy_above_hull_meV_per_atom": 0}, "notes_on_the_results": {"notes": ["By their coarse meshes of k-points, the list's energies can be several meV off.", "The lowest orders that were compared lie within 1 meV per magnetic atom of each other, so in this method the crystal would order only below about 10 K, if at all, unless other pairs of spins couple more strongly.", "The magnetic order is undecided, since the lowest states are too close to rank with confidence. One of them has a net moment of 1.0 μB per formula unit, and the values are for another. Spins are opposed in all of the Re–Re pairs at 4.83 Å and in none at 5.98 Å. The spins form alternating (001) layers, 3.5 Å apart.", "This is the lowest state found from nine collinear starts. The list's distances and energies, per Re, are from rougher runs with fewer k-points, on the structure relaxed from parallel spins. With the full k-points, and relaxed only where that promised a gain, this state lies 0.2 meV per Re below parallel spins. Relaxing this order promised next to no gain, so its structure is the one to which the parallel start relaxed. The gap depends on the order: in r²SCAN and on the same k-points, another state, with a net moment of 1.0 μB per formula unit, has a gap that is 0.13 eV narrower. The list leaves out further states, from −0.1 up.", "Without a U, the gap in r²SCAN of a compound with moments on an open d shell can be several times too narrow."]}}